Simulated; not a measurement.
{"title": "Cl dissolved in Ta₅N₆, between its sites and at its vacancies", "series": ["Cl in conducting nitrides, at vacancies", "Cl in conducting nitrides, between the sites", "Light impurities in Ta₅N₆, at N vacancies", "Light impurities in Ta₅N₆, at Ta vacancies", "Light impurities in Ta₅N₆, between the sites"], "method": "Plane-wave PAW DFT in VASP 6.6.1, in a neutral periodic cell of the ideal crystal, of fixed size, with no spin–orbit coupling. The supercells have no spin, though PBEsol tested the guest's main structures for a moment. The learned potentials PET-MAD-S 1.6 and PET-OMat-S 1.0 proposed structures and shaped the optimiser's steps, and give none of the values. r²SCAN relaxed them with quicker settings: a coarse 2×2×1 k-mesh, a smearing of 0.2 eV, a cutoff of 400 eV, and softer PAW datasets, some with fewer semicore shells. Those also gave the guest's force constants, by central differences with the host held still. Its final energies are single points at 500 eV, with the recommended or harder datasets, on a 6×6×3 mesh in the coarse mesh's density (Harris's energy), extrapolated from a smearing of 0.1 eV to none. For those each structure was given any symmetry that it had within 0.1 Å, and stretched to those datasets' lattice, which was relaxed at 800 eV. r²SCAN+rVV10, PBEsol and RPBE gave single points at those structures on the coarse mesh, stretched to each one's own lattice (for r²SCAN+rVV10 only to first order, by the pressure), and take r²SCAN's correction for the mesh and its force constants. Each relaxed its own gases and elements.", "search": "Each potential relaxed the guest from starts all over the crystal and within 2.8 Å of each vacancy, and shook the lowest forms. Forms with a neighbour of another element in the vacancy, and the guest at that neighbour's site, were also sought. r²SCAN screened the unlike low ones by single points, and relaxed the likeliest. A lower form can be missed, and the guest meets no other defect or guest. Twenty random cases were searched again, harder and from another seed but with the same potentials. They gave no lower interstitial, and one trap that was 0.04 eV lower. ", "definitions": "A solution energy is that of putting one guest atom in the crystal, in the lowest form found, and is positive where that costs energy. It's static unless it has the zero-point energies, of the guest and the gas alone. At a vacancy the guest may take the empty site or lie beside it, and the removed atom joins its own pure element (N₂ gas; body-centred cubic Ta), so those energies are lower in a crystal that is poor in that element, and the sites are not for one equilibrium. A binding energy is that gained when an interstitial guest meets a vacancy that is already there. A solubility is the guests per host atom in equilibrium with 1 bar of each named gas, for an ideal gas and guests that don't meet. Above about −2 it only says how far the guest's activity must fall for the solution to be dilute, and any compound that the guest forms with the host would cap it. Values at a temperature count the guest's own harmonic vibrations and its equivalent places, but not the host's vibrations, expansion, melting or changes of phase, which can be worth a decade or two. A relaxation volume is the defect's swelling of the crystal at a fixed shape: the rise in the cell's pressure times its volume, over the bulk modulus for an even scaling of the perfect crystal. A free crystal's can differ much where the crystal is anisotropic or its atoms shift under pressure, and a small one even in sign. The strain energy is roughly what the even swelling would release, and hasn't been taken off.", "known_errors": "We found no sound measurement for this sort of guest and host, so these values are unchecked. In tests, a still finer mesh moved solution and binding energies by up to 0.07 eV (6%) in eight cases, harder datasets at 600 eV by up to 0.04 eV (1%) in six, and a self-consistent density moved five solution energies by up to 0.03 eV (1%). Seventeen metals' vacancies were within 3% of a second program's. The fine mesh's own correction can be 0.6 eV (20 to 60%), so the other methods, which borrow it, aren't wholly independent. The cell's size wasn't tested. Relaxation volumes come from the coarse mesh, and were up to 12% off for five interstitials, and probably about 20% for copper's vacancy, though one doubtful test gave 50%.", "doubts": ["Some of these results are doubtful; see the notes after them."], "host": {"name": "Ta₅N₆", "structure": "Nb₅N₆ type, with ordered metal vacancies", "space_group": "P6_3/mcm (193)", "r²SCAN lattice constants, Å": [5.192, 5.192, 10.434], "r²SCAN bulk modulus, under a uniform stretch with no relaxation, GPa": 341, "supercell": "176 sites, about 10 Å or more from their images", "formation energy, eV per atom": {"r²SCAN": -1.28, "r²SCAN+rVV10": -1.35, "PBEsol": -1.3, "RPBE": -0.93}, "r²SCAN mean Bader charges, e": {"Ta": 1.99, "N": -1.66}}, "forms": {"as an interstitial": {"solution energy, eV": {"from Cl₂ gas": {"static": {"r²SCAN": 5.11, "r²SCAN+rVV10": 4.92, "PBEsol": 5.21, "RPBE": 5.5}, "with zero-point energies": {"r²SCAN": 5.16, "r²SCAN+rVV10": 4.97, "PBEsol": 5.26, "RPBE": 5.55}}, "from HCl, leaving H₂": {"static": {"r²SCAN": 6.08, "r²SCAN+rVV10": 5.89, "PBEsol": 6.15, "RPBE": 6.41}, "with zero-point energies": {"r²SCAN": 6.1, "r²SCAN+rVV10": 5.91, "PBEsol": 6.17, "RPBE": 6.43}}}, "agreement": "r²SCAN, r²SCAN+rVV10, PBEsol and RPBE put the static solution energy from Cl₂ gas from 4.92 to 5.50 eV, a spread of 11% of r²SCAN's value.", "log₁₀ of the solubility in this form": {"under Cl₂": {"100 °C": {"r²SCAN": -74.4, "r²SCAN+rVV10": -71.9, "PBEsol": -75.9, "RPBE": -79.8}, "400 °C": {"r²SCAN": -43.4, "r²SCAN+rVV10": -42.0, "PBEsol": -44.2, "RPBE": -46.4}, "800 °C": {"r²SCAN": -29.0, "r²SCAN+rVV10": -28.1, "PBEsol": -29.5, "RPBE": -30.9}}, "under HCl and H₂": {"100 °C": {"r²SCAN": -87.7, "r²SCAN+rVV10": -85.1, "PBEsol": -88.6, "RPBE": -92.2}, "400 °C": {"r²SCAN": -51.0, "r²SCAN+rVV10": -49.5, "PBEsol": -51.5, "RPBE": -53.5}, "800 °C": {"r²SCAN": -33.8, "r²SCAN+rVV10": -32.9, "PBEsol": -34.2, "RPBE": -35.4}}}, "r²SCAN's lowest form": {"form": "The guest lies 1.17 Å from the nearest site, which is one of N. Site with no atom of its own within 0.7 Å: N (1.2 Å from the guest). An atom of N (2.6 Å from the guest) lies off the sites, or shares one.", "guest's nearest atoms' distances, Å": {"Ta": [2.39, 2.46, 2.52, 2.58], "N": [2.48, 2.55, 2.56, 2.58, 2.59]}, "guest's Bader charge, e": -0.67, "guest's Bader volume, Å³": 14.6, "quanta of the guest's vibrations, meV": [40, 46, 48], "relaxation volume, Å³": 15.5, "strain energy of the fixed cell, eV": 0.13, "atoms around the guest (x y z from it, Å)": "Ta -2.15 -0.87 -0.60; Ta 0.38 -2.37 -0.57; N -0.52 2.33 0.69; Ta -1.29 0.73 2.04; N 2.35 0.70 0.68; N -1.46 0.67 -2.00; N 1.36 -0.97 -1.96; Ta 1.46 -0.69 2.01; N 0.33 -2.15 1.41; N -2.96 0.70 0.66; N 1.30 2.18 -1.89; Ta -2.24 2.19 -0.65; Ta 1.28 2.16 2.03; N -1.28 -2.31 -1.93; Ta 3.12 -0.91 -0.66; N 2.38 -2.32 0.53; Ta -0.43 -0.81 -3.28; N -0.47 -0.81 3.28; Ta -1.51 -2.38 1.91"}, "other low forms": [{"static energy over that form, eV": {"r²SCAN": 0.09, "r²SCAN+rVV10": 0.08, "PBEsol": 0.09, "RPBE": 0.13}, "in r²SCAN": {"form": "The guest lies 1.84 Å from the nearest site, which is one of N.", "guest's nearest atoms' distances, Å": {"N": [2.29, 2.42, 2.42, 2.5, 2.5, 2.61], "Ta": [2.45, 2.45]}, "guest's Bader charge, e": -0.57, "guest's Bader volume, Å³": 14.1, "quanta of the guest's vibrations, meV": [39, 42, 49], "relaxation volume, Å³": 14.6, "strain energy of the fixed cell, eV": 0.12, "atoms around the guest (x y z from it, Å)": "N -1.66 0.00 1.58; N -0.61 1.76 -1.54; N -0.61 -1.76 -1.54; Ta -2.04 1.35 -0.04; Ta -2.04 -1.35 -0.04; N 1.38 1.66 1.27; N 1.38 -1.66 1.27; N 2.23 0.00 -1.36; Ta -0.44 1.46 2.63; Ta -0.44 -1.46 2.63; Ta -1.32 0.00 -2.76; Ta 0.38 3.17 -0.07; Ta 0.38 -3.17 -0.07; Ta 1.20 1.46 -2.71; Ta 1.20 -1.46 -2.71; Ta 2.09 0.00 2.57; N -3.02 0.00 -1.40; Ta 3.02 1.53 -0.06; Ta 3.02 -1.53 -0.06; N -1.26 2.92 1.25; N -1.26 -2.92 1.25"}}]}, "at the N vacancy": {"lone vacancy's formation energy, eV": {"r²SCAN": 2.53, "r²SCAN+rVV10": 2.71, "PBEsol": 2.83, "RPBE": 1.98}, "solution energy, with the making of the vacancy, eV": {"from Cl₂ gas": {"static": {"r²SCAN": 3.36, "r²SCAN+rVV10": 3.27, "PBEsol": 3.29, "RPBE": 3.32}, "with zero-point energies": {"r²SCAN": 3.41, "r²SCAN+rVV10": 3.32, "PBEsol": 3.34, "RPBE": 3.37}}, "from HCl, leaving H₂": {"static": {"r²SCAN": 4.33, "r²SCAN+rVV10": 4.23, "PBEsol": 4.22, "RPBE": 4.23}, "with zero-point energies": {"r²SCAN": 4.35, "r²SCAN+rVV10": 4.25, "PBEsol": 4.24, "RPBE": 4.25}}}, "binding energy, eV": {"static": {"r²SCAN": 4.27, "r²SCAN+rVV10": 4.36, "PBEsol": 4.76, "RPBE": 4.16}, "with zero-point energies": {"r²SCAN": 4.27, "r²SCAN+rVV10": 4.36, "PBEsol": 4.76, "RPBE": 4.16}}, "agreement": "r²SCAN, r²SCAN+rVV10, PBEsol and RPBE put the static binding energy from 4.16 to 4.76 eV, a spread of 14% of r²SCAN's value.", "log₁₀ of the vacancies per host atom that would trap half of the guests": {"100 °C": {"r²SCAN": -57.6, "r²SCAN+rVV10": -58.8, "PBEsol": -64.2, "RPBE": -56.2}, "400 °C": {"r²SCAN": -31.9, "r²SCAN+rVV10": -32.6, "PBEsol": -35.5, "RPBE": -31.1}, "800 °C": {"r²SCAN": -19.9, "r²SCAN+rVV10": -20.3, "PBEsol": -22.2, "RPBE": -19.4}}, "in r²SCAN": {"form": "The guest lies 1.09 Å from the nearest site, which is one of N. Site with no atom of its own within 0.7 Å: N (1.1 Å from the guest).", "guest's nearest atoms' distances, Å": {"Ta": [2.4, 2.4, 2.49, 2.49], "N": [2.51, 2.51, 2.59, 2.59]}, "guest's Bader charge, e": -0.73, "guest's Bader volume, Å³": 14.5, "quanta of the guest's vibrations, meV": [39, 47, 51], "relaxation volume, Å³": 6.7, "strain energy of the fixed cell, eV": 0.02, "atoms around the guest (x y z from it, Å)": "Ta 1.79 1.45 -0.67; Ta 1.79 -1.45 -0.67; Ta -0.06 1.54 1.96; Ta -0.06 -1.54 1.96; N -1.81 1.64 0.60; N -1.81 -1.64 0.60; N 0.09 1.61 -2.03; N 0.09 -1.61 -2.03; N 0.83 2.97 0.57; N 0.83 -2.97 0.57; Ta -2.56 0.00 1.94; N 0.91 0.00 3.09; N -2.60 0.00 -1.96; Ta -0.83 3.06 -0.72; Ta -0.83 -3.06 -0.72; Ta 2.72 0.00 1.81; N 2.60 0.00 -2.01; Ta 0.85 0.00 -3.35"}}, "at the Ta vacancy": {"site": "Ta has 2 kinds of site, and its lowest vacancy found is on the Wyckoff site 4d with or without the guest.", "lone vacancy's formation energy, eV": {"r²SCAN": -0.21, "r²SCAN+rVV10": 0.01, "PBEsol": 0.86, "RPBE": -0.22}, "solution energy, with the making of the vacancy, eV": {"from Cl₂ gas": {"static": {"r²SCAN": 4.8, "r²SCAN+rVV10": 4.82, "PBEsol": 5.72, "RPBE": 5.05}, "with zero-point energies": {"r²SCAN": 4.84, "r²SCAN+rVV10": 4.87, "PBEsol": 5.76, "RPBE": 5.1}}, "from HCl, leaving H₂": {"static": {"r²SCAN": 5.77, "r²SCAN+rVV10": 5.79, "PBEsol": 6.66, "RPBE": 5.96}, "with zero-point energies": {"r²SCAN": 5.78, "r²SCAN+rVV10": 5.8, "PBEsol": 6.67, "RPBE": 5.98}}}, "binding energy, eV": {"static": {"r²SCAN": 0.1, "r²SCAN+rVV10": 0.1, "PBEsol": 0.35, "RPBE": 0.24}, "with zero-point energies": {"r²SCAN": 0.11, "r²SCAN+rVV10": 0.11, "PBEsol": 0.36, "RPBE": 0.24}}, "agreement": "r²SCAN, r²SCAN+rVV10, PBEsol and RPBE put the static binding energy from 0.10 to 0.35 eV, a spread of 250% of r²SCAN's value.", "log₁₀ of the vacancies per host atom that would trap half of the guests": {"100 °C": {"r²SCAN": -2.3, "r²SCAN+rVV10": -2.4, "PBEsol": -5.7, "RPBE": -4.1}, "400 °C": {"r²SCAN": -1.7, "r²SCAN+rVV10": -1.7, "PBEsol": -3.5, "RPBE": -2.7}, "800 °C": {"r²SCAN": -1.3, "r²SCAN+rVV10": -1.3, "PBEsol": -2.5, "RPBE": -2.0}}, "in r²SCAN": {"form": "The guest lies 0.98 Å from the nearest site, which is one of N. Sites with no atom of their own within 0.7 Å: N (1.0 Å from the guest), Ta (2.1 Å from the guest). An atom of N (2.4 Å from the guest) lies off the sites, or shares one.", "guest's nearest atoms' distances, Å": {"Ta": [2.45, 2.46, 2.59, 2.91], "N": [2.45, 2.52, 2.56, 2.67, 2.76, 2.96, 3.12]}, "guest's Bader charge, e": -0.61, "guest's Bader volume, Å³": 16.5, "quanta of the guest's vibrations, meV": [26, 43, 50], "relaxation volume, Å³": 11.9, "strain energy of the fixed cell, eV": 0.08, "atoms around the guest (x y z from it, Å)": "Ta -1.05 -0.89 2.02; N 0.51 2.02 1.29; Ta 0.58 2.28 -0.73; N -1.14 -0.86 -2.07; N -0.28 -2.46 0.65; Ta 1.65 0.55 1.91; N 1.62 0.82 -1.96; N 2.56 -0.82 0.61; Ta -1.95 -2.04 -0.68; N -2.75 -0.87 0.70; N -0.97 2.20 -1.99; Ta -1.25 2.33 1.99; Ta -0.17 0.66 -3.28; N -0.24 0.69 3.27; Ta 1.51 -2.28 1.99; N 1.56 -2.34 -1.92; N 2.62 2.20 0.50"}}}, "notes_on_the_results": {"doubts": ["In r²SCAN, vacancies of all its elements, in the crystal's own proportions, cost only 0.01 eV each. So the real crystal is probably full of them, and the ideal one may describe it poorly.", "This crystal has empty places, and in the lowest interstitial at least one of its atoms has left its own site, which may take a high barrier. By the quicker settings, the guest in the undisturbed crystal lies about 0.1 eV higher, and would have a higher solution energy, a stronger binding to vacancies and perhaps a lower barrier, by up to that much."]}, "run_times": ["a perfect crystal, relaxed in r²SCAN in VASP, 3 runs (1 to 22 atoms): 60 to 2,534 s each on 32 vCPUs (AMD EPYC).", "a perfect crystal, relaxed in PBEsol in VASP, 2 runs (1 to 22 atoms): 65 to 674 s each on 32 vCPUs (AMD EPYC, Intel Xeon).", "a perfect crystal, relaxed in RPBE in VASP, 2 runs (1 to 22 atoms): 53 to 767 s each on 32 vCPUs (AMD EPYC, Intel Xeon).", "a perfect crystal, relaxed in r²SCAN+rVV10 in VASP, 2 runs (1 to 22 atoms): 73 to 1,113 s each on 32 vCPUs (AMD EPYC).", "a reference gas, relaxed in r²SCAN in VASP, with its vibrations, 4 runs (2 atoms): 197 to 351 s each on 16 vCPUs (AMD EPYC).", "a reference gas, relaxed in PBEsol in VASP, with its vibrations, 4 runs (2 atoms): 118 to 195 s each on 16 vCPUs (AMD EPYC).", "a reference gas, relaxed in RPBE in VASP, with its vibrations, 4 runs (2 atoms): 90 to 185 s each on 16 vCPUs (AMD EPYC).", "a reference gas, relaxed in r²SCAN+rVV10 in VASP, with its vibrations, 4 runs (2 atoms): 550 to 1,448 s each on 16 vCPUs (AMD EPYC).", "single points in r²SCAN and r²SCAN+rVV10 in VASP, with Bader charges by critic2, and r²SCAN's levels on the fine mesh, 12 runs (175 to 177 atoms): 5,093 to 26,362 s each on 32 vCPUs (AMD EPYC, Intel Xeon).", "a PBEsol single point in VASP, on the coarse mesh, 12 runs (175 to 177 atoms): 862 to 2,710 s each on 16 vCPUs (AMD EPYC, Intel Xeon).", "a RPBE single point in VASP, on the coarse mesh, 12 runs (175 to 177 atoms): 991 to 1,806 s each on 16 vCPUs (AMD EPYC, Intel Xeon).", "a search for forms and paths with the learned potential PET-MAD-S 1.6, which only proposes structures (177 atoms): 7,208 s on 8 vCPUs (AMD EPYC).", "a search for forms and paths with the learned potential PET-OMat-S 1.0, which only proposes structures (177 atoms): 4,594 s on 8 vCPUs (AMD EPYC).", "the choice of the next runs, with any further paths from the learned potential PET-MAD-S 1.6, 17 runs: 5 to 485 s each on 4 vCPUs (AMD EPYC, Intel Xeon).", "a r²SCAN single point in VASP, to screen a proposed structure, 114 runs (175 to 177 atoms): 760 to 2,234 s each on 16 vCPUs (AMD EPYC, Intel Xeon).", "a r²SCAN relaxation in VASP, with the guest's force constants, 6 runs (176 to 177 atoms): 2,168 to 7,882 s each on 32 vCPUs (AMD EPYC, Intel Xeon).", "a r²SCAN search for a saddle in VASP, with the guest's force constants and a descent to its ends, 10 runs (177 atoms): 3,075 to 16,578 s each on 32 vCPUs (AMD EPYC, Intel Xeon).", "a r²SCAN search for a saddle in VASP, from an elastic band, with the guest's force constants and a descent to its ends (177 atoms): 21,909 s on 32 vCPUs (AMD EPYC).", "PBEsol single points in VASP, with and without spin, 4 runs (176 to 177 atoms): 2,087 to 2,639 s each on 16 vCPUs (AMD EPYC, Intel Xeon).", "a search for single sites' forms with the learned potential PET-MAD-S 1.6, which only proposes structures, 2 runs (175 atoms): 967 to 2,191 s each on 4 vCPUs (AMD EPYC).", "a search for single sites' forms with the learned potential PET-OMat-S 1.0, which only proposes structures, 2 runs (175 atoms): 556 to 1,292 s each on 4 vCPUs (AMD EPYC).", "a r²SCAN relaxation in VASP, 2 runs (175 atoms): 1,567 to 1,933 s each on 32 vCPUs (AMD EPYC, Intel Xeon).", "a search for the guest's forms at a vacancy with the learned potential PET-MAD-S 1.6, which only proposes structures, 4 runs (176 atoms): 330 to 591 s each on 8 vCPUs (AMD EPYC).", "a search for the guest's forms at a vacancy with the learned potential PET-OMat-S 1.0, which only proposes structures, 2 runs (176 atoms): 191 to 352 s each on 8 vCPUs (AMD EPYC)."]}